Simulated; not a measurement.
{"formula": "Ag9BS6", "space_group": "P1", "property": "Bader charges", "method": {"name": "r²SCAN, with Bader's analysis of the density", "program": "our DFT code", "known_error": "In our tests on over 100 crystals, our DFT code's and VASP's mean charges of an element differed by 0.01 e in the median, and by about 0.3 e at most, in perchlorates, where our DFT code's match a calculation with all the electrons."}, "notes": ["Sites are numbered by element in the order of the structure's list, and are given only where an element's atoms differ by 0.05 e or more.", "A Bader charge is not an oxidation state: in a salt it's usually smaller, and in an alloy it also counts how the atoms share the space.", "Our own script averages the atoms' charges, and gives any maximum of the density on a bond between two like atoms of a non-metal or metalloid to those atoms.", "The remaining notes are on the crystal's structure and ground state.", "r²SCAN puts Cu's and Ag's filled d levels too high, so such a compound's gap is typically 0.6 to 1.1 eV too narrow, and can close."], "structure": {"cell": {"a": 7.466, "b": 7.469, "c": 7.486, "alpha": 90.58, "beta": 119.22, "gamma": 119.44}, "sites": [["Ag", "1a", 0, 0, 0], ["Ag", "1a", 0.0145, 0.2612, 0.3816], ["Ag", "1a", 0.3261, 0.1055, 0.4981], ["Ag", "1a", 0.339, 0.3267, 0.8968], ["Ag", "1a", 0.4026, 0.7879, 0.3891], ["Ag", "1a", 0.5687, 0.5844, 0.6983], ["Ag", "1a", 0.7537, 0.389, 0.4617], ["Ag", "1a", 0.8292, 0.8147, 0.4182], ["Ag", "1a", 0.8626, 0.3636, 0.8887], ["B", "1a", 0.3856, 0.8637, 0.9057], ["S", "1a", 0.1652, 0.7628, 1.0017], ["S", "1a", 0.186, 0.7625, 0.5896], ["S", "1a", 0.3651, 0.3875, 0.3179], ["S", "1a", 0.5949, 0.7522, 1.0084], ["S", "1a", 0.6025, 0.1794, 0.0273], ["S", "1a", 0.8698, 0.1226, 0.6392]], "relaxed_in": "r²SCAN", "starting_structure": "a guess, made by putting other elements into another crystal's structure, and relaxing or resizing it with learned potentials"}, "values": {"mean_charges_e": {"Ag": 0.37, "B": 1.6, "S": -0.83}, "charges_of_unlike_sites_e": {"Ag1": 0.4, "Ag2": 0.38, "Ag3": 0.32, "Ag4": 0.39, "Ag5": 0.39, "Ag6": 0.33, "Ag7": 0.4, "Ag8": 0.39, "Ag9": 0.36, "S1": -0.9, "S2": -0.87, "S3": -0.7, "S4": -0.86, "S5": -0.89, "S6": -0.76}, "mean_basin_volumes_Å3": {"Ag": 18.7, "B": 3.9, "S": 21.3}}, "ground_state": {"method": "r²SCAN", "program": "our DFT code", "energy_above_hull_meV_per_atom": 0, "magnetic_order": "none"}, "run_times": {"this_property": ["Our DFT code, r²SCAN single point with Bader charges (16 atoms, 5×5×5 k-mesh): 22 s on 16 vCPUs (AMD EPYC)."]}}